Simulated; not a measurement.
{"reaction": "SiH3N(CH3)2 + Zn(C2H5)2 → SiH3CH2CH3 + Zn(N(CH3)2)(C2H5)", "what": "Exchange of ligands in the gas: N(CH3)2 on Si changes places with C2H5 on the Zn of Zn(C2H5)2.", "about": "One reaction of two uncharged molecules in the gas. The first is a precursor for atomic layer or chemical vapour deposition, a fragment of one or the product of its earlier exchanges, and the other a co-reactant, etchant, by-product or radical that it may meet. Such reactions run where doses overlap, and are only analogues of those on a surface. The reaction was listed by rule, so the same pair may react faster in another way, and its molecules may never have been made. Each is taken as a monomer, though some, such as BH3 and many of Al's, dimerise. Formulas show which atoms are joined, and no multiple bonds.", "method": {"program": "PySCF 2.15.1, in Gaussian basis sets with density fitting. Elements beyond Kr have scalar-relativistic core potentials, and lighter ones no relativity.", "search": "The learned potential OrbMol-v2 searched each molecule's shapes, conformers and spins. It sought the path from random guesses with the bonds half made, and by drawing the free molecules together, and followed each saddle down on both sides. Isomers of one complex are taken to interconvert freely.", "structures": "The lowest few forms of each molecule and the lowest path's saddles were relaxed in ωB97X-D3(BJ), in def2-TZVP with def2-SVP on C and H. So were that path's intermediates, and the reactants' complex and the deepest one where the potential binds them by over 34 kJ/mol, in one whole spin. That functional also gave the harmonic vibrations (by finite differences), the dipoles, the Mayer bond orders and the Hirshfeld charges, whose free atoms are spherical, spin-restricted Hartree–Fock ones.", "energies": "Single points on those structures in def2-TZVPD, with no counterpoise correction. ωB97M-V is the main method, and each molecule has the spin that is lowest in it. Open shells are unrestricted, and so is a singlet saddle, pair's complex or molecule with a partly filled d shell, where ωB97X-D3(BJ) finds that lower. Those states were tested for stability only in that functional, from which the others start. The d⁰ molecules of Cr, Ru and Os were tested too, unless a doubt says otherwise, but are taken as open shells only where all four functionals prefer that by 8 kJ/mol or more, since exact exchange favours it. Other singlet molecules are restricted and untested. r²SCAN has no exact exchange, and usually puts barriers too low. Spin–orbit coupling is left out, but for the levels of free O, OH and halogen atoms, which are from separate first-order PBE0 runs in our DFT code.", "CCSD(T)": "On restricted Hartree–Fock orbitals with a frozen core, in def2-TZVPP, plus MP2's change on going to def2-QZVPP. It isn't extrapolated to a complete basis. Transition metals' outer s and p shells, and the d shells of Ga to Br and In to I, are correlated in these valence bases with no counterpoise correction, which overbinds their saddles and complexes (by up to 26 kJ/mol, or 39%, in a few tests in MP2).", "thermal_terms": "Ideal gases at 1 bar, of rigid rotors with unscaled harmonic vibrations, each in one conformer. The entropy of modes under about 100 cm⁻¹ is damped by Grimme's formula. All the methods share these terms.", "rates": "Transition-state theory from the free reactants over each saddle, with Eckart's tunnelling. That is in series with their meeting, as hard spheres 5 Å across, and with the products' parting, by detailed balance with such a meeting (or for a single product, with its falling apart at kT/h). They're forward rates, in the limit of high pressure, with any complex in a steady state. An error of 10 kJ/mol changes one eightfold at 300 °C. The shared entropies' error can be tenfold too, and isn't in the spread."}, "known_errors": ["Against measurements on small molecules, ωB97M-V missed three of our five marks. Its reaction enthalpies are off by 7 kJ/mol on average (8%) in 27 cases with no transition metal, which passed, and by 20 (24%) in 14 with one, which missed. Its 16 rates of abstraction are off threefold on average, which passed. Its 12 other rates are off twentyfold, and their changes between like cases by 106%, which missed. The worst are its only two of transition metals: Ti(NMe2)4 with NH3 is ten million times too slow, for no known reason, and Fe(CO)4 with H2, which changes spin, 20,000 times too fast. Its 20 activation energies are off by 7 kJ/mol (42%), which missed. In that order CCSD(T), which lacks that Ti case, is off by 6%, 16%, elevenfold, eightfold and 21%. Four more cases have no calculated rate. Nearly all the rates are of silanes and germanes, and none is of Mo, W, Ru, Rh or Ir, nor of an exchange between centres, a silylation, an addition to an oxo or a transfer of O.", "In 47 random cases with a rate, most of them small, a separate search from other random starts gave one over ten times higher in 1 (2%), by 300,000 times, and over ten times lower in 2.", "DFT refines only the potential's lowest saddle for a stage, unless that fails. "], "molecules": {"SiH3N(CH3)2": {"spin": "singlet", "reacting_bonds": ["Si–N 1.72 Å, order 1.11"], "charges_e": ["Si +0.34"], "dipole_D": 1.06, "symmetry_number": 1}, "Zn(C2H5)2": {"spin": "singlet", "reacting_bonds": ["Zn–C 1.96 Å, order 0.97"], "charges_e": ["Zn +0.48"], "dipole_D": 0.13, "symmetry_number": 2}, "SiH3CH2CH3": {"spin": "singlet", "reacting_bonds": ["Si–C 1.87 Å, order 1.06"], "charges_e": ["Si +0.30"], "dipole_D": 0.87, "symmetry_number": 1}, "Zn(N(CH3)2)(C2H5)": {"spin": "singlet", "reacting_bonds": ["Zn–N 1.82 Å, order 0.98"], "charges_e": ["Zn +0.50"], "dipole_D": 0.35, "symmetry_number": 1}}, "reaction_enthalpy_at_298_K_kJ_mol": {"ωB97M-V": 12.1, "PW6B95-D3(BJ)": 11.7, "PBE0-D3(BJ)": 9.1, "r²SCAN-D4": 6.6, "CCSD(T)": 10.1, "range": "5.5 kJ/mol, 55% of their mean size", "signs": "agree"}, "of_which_zero_point_kJ_mol": -0.5, "reaction_entropy_at_298_K_J_mol_K": 3.0, "ωB97M-V_reaction_free_energy_at_1_bar_kJ_mol": {"100 °C": 11.1, "200 °C": 10.9, "300 °C": 10.7, "400 °C": 10.5}, "paths": [{"whole_spin": "singlet", "tries": 160, "path": "The lowest found. A lower one may exist.", "stages": [{"saddle_between": "the reactants' complex and the products' complex, by descents in DFT", "imaginary_mode_cm-1": "253i", "enthalpy_over_the_free_reactants_at_298_K_kJ_mol": {"ωB97M-V": 64.3, "PW6B95-D3(BJ)": 61.3, "PBE0-D3(BJ)": 58.2, "r²SCAN-D4": 56.6, "range": "7.7 kJ/mol, 13% of their mean size", "signs": "agree"}, "of_which_zero_point_kJ_mol": 6.4, "entropy_at_298_K_J_mol_K": -206.5, "parting": ["Si–N 1.89 Å, order 0.68", "Zn–C 2.22 Å, order 0.41"], "forming": ["Si–C 2.22 Å, order 0.62", "Zn–N 2.01 Å, order 0.46"], "other_bonds_between_the_two": ["Si–Zn 2.59 Å, order 0.20"], "charge_on_the_first_reactants_atoms_e": -0.1, "structure_Å": "C 0.00 0.00 0.00; H 0.02 1.09 0.17; H -0.24 -0.49 0.95; H 1.01 -0.31 -0.31; N -0.99 -0.35 -1.02; C -0.66 0.27 -2.30; H 0.31 -0.11 -2.67; H -1.43 0.04 -3.05; H -0.59 1.37 -2.21; Si -2.79 -0.06 -0.51; H -3.72 0.33 0.60; H -3.50 -0.87 -1.55; H -2.74 1.32 -1.14; Zn -1.55 -2.28 -1.03; C -2.52 -1.77 0.89; H -1.76 -2.58 1.04; H -2.30 -1.11 1.74; C -3.91 -2.40 1.06; H -4.70 -1.64 0.91; H -4.08 -3.19 0.30; H -4.06 -2.85 2.05; C -1.49 -4.06 -1.87; H -0.56 -4.16 -2.45; H -2.31 -4.11 -2.60; C -1.61 -5.20 -0.85; H -1.60 -6.19 -1.34; H -0.78 -5.20 -0.13; H -2.55 -5.14 -0.27"}], "lowest_complexes_found": [{"what": "the reactants' complex", "enthalpy_over_the_free_reactants_at_298_K_kJ_mol": {"ωB97M-V": -31.7, "PW6B95-D3(BJ)": -25.7, "PBE0-D3(BJ)": -27.8, "r²SCAN-D4": -30.6, "range": "6.0 kJ/mol, 21% of their mean size", "signs": "agree"}, "entropy_at_298_K_J_mol_K": -180.9, "parting": ["Si–N 1.76 Å, order 0.95", "Zn–C 1.98 Å, order 0.96"], "forming": ["Si–C 3.46 Å, order 0.03", "Zn–N 2.34 Å, order 0.16"], "charge_on_the_first_reactants_atoms_e": 0.13}]}], "rates": {"°C": [100, 200, 300, 400], "log10_rate_constant_cm3_per_molecule_and_s": {"ωB97M-V": [-26.2, -24.1, -22.8, -21.8], "PW6B95-D3(BJ)": [-25.8, -23.8, -22.5, -21.5], "PBE0-D3(BJ)": [-25.4, -23.5, -22.2, -21.3], "r²SCAN-D4": [-25.1, -23.3, -22.1, -21.2], "range": [1.1, 0.8, 0.7, 0.6]}, "ωB97M-V_log10_chance_per_collision": [-16.7, -14.7, -13.4, -12.4], "ωB97M-V_limited_at_300_°C_by": "a saddle", "ωB97M-V_tunnelling_factor_at_the_highest_saddle": [1.0, 1.0, 1.0, 1.0]}, "run_times": ["search over shapes, conformers and spins, with the learned potential OrbMol-v2, 4 runs (11 to 17 atoms): 15 to 48 s each on 4 vCPUs (AMD EPYC).", "ωB97X-D3(BJ) relaxations and vibrations, and single points in four functionals, in PySCF, 2 runs (11 to 13 atoms): 109 to 245 s each on 4 vCPUs (AMD EPYC).", "ωB97X-D3(BJ) relaxations and vibrations, and single points in four functionals, in PySCF, 2 runs (15 to 17 atoms): 303 to 546 s each on 8 vCPUs (AMD EPYC).", "search for a reaction's path, with the learned potential OrbMol-v2, 2 runs (28 atoms): 797 to 1,024 s each on 16 vCPUs (AMD EPYC, Intel Xeon).", "ωB97X-D3(BJ) saddle search and vibrations, and single points in four functionals, in PySCF (28 atoms): 4,524 s on 8 vCPUs (Intel Xeon).", "ωB97X-D3(BJ) relaxation of a complex, its vibrations, and single points in four functionals, in PySCF (28 atoms): 4,115 s on 8 vCPUs (AMD EPYC).", "CCSD(T) in a triple-zeta basis, and MP2 in that and a quadruple-zeta one, in PySCF, 2 runs (11 to 13 atoms): 120 to 349 s each on 8 vCPUs (AMD EPYC).", "CCSD(T) in a triple-zeta basis, and MP2 in that and a quadruple-zeta one, in PySCF, 2 runs (15 to 17 atoms): 1,568 to 3,093 s each on 16 vCPUs (AMD EPYC)."]}